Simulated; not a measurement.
{"formula": "Ba5BiP2", "space_group": "I4/mcm", "property": "magnetic ground state among collinear orders", "method": {"name": "r²SCAN+rVV10", "program": "dft", "known_error": "On metals with no moment on V to Ni or in an f shell in our tests, it told rightly whether a magnet has a net moment or is an antiferromagnet in 4 of 7, gave moments to 7 of 18 that have no magnetic order, and made weak magnets' moments several times too large. Its competing phases and elements may have used one too. Put on one zero, their energies agreed within 0.13 meV per atom in nine of ten, but about one magnetic run in fifty ended in another state."}, "notes": ["The moments are spins alone, and a site's is that within a sphere whose radius is about 0.4 of its atom's shortest bond.", "A label such as Ba2 counts that element's sites, in the structure's order.", "The values with spin–orbit coupling rest on a further run, with no atom moved and the spins started along c. All the others leave it out.", "The polarisation is averaged over about 0.1 eV."], "caution": "Some of these results are doubtful; see the notes after them.", "structure": {"cell": {"a": 8.902, "c": 15.401}, "sites": [["Ba", "4c", 0, 0, 0], ["Ba", "16l", 0.1506, 0.6506, 0.1313], ["Bi", "4a", 0, 0, 0.25], ["P", "8h", 0.3428, 0.8428, 0]], "relaxed_in": "r²SCAN+rVV10", "starting_structure": "a guess, made by putting other elements into another crystal's structure, and relaxing or resizing it with learned potentials"}, "values": {"magnetic_order": "ferromagnetic", "kind_of_order_is_decided_in_this_method": false, "net_moment_μB_per_formula_unit": 0.99, "magnetisation_T": 0.038, "site_moments_μB": {"Ba2": 0.05}, "spin_polarisation_at_fermi_level_percent": 81, "with_spin_orbit": {"net_spin_moment_μB_per_formula_unit": 0.97}, "without_it_on_the_same_k_points": {"net_spin_moment_μB_per_formula_unit": 0.97}, "list_of_orders": [{"order": "parallel spins", "energy_meV_per_magnetic_atom": 0}, {"order": "no moments", "energy_meV_per_magnetic_atom": 51}]}, "ground_state": {"method": "r²SCAN+rVV10", "program": "dft", "energy_above_hull_meV_per_atom": 0}, "notes_on_the_results": {"notes": ["By their coarse meshes of k-points, the list's energies can be several meV off.", "The magnetic order is undecided, since a rougher run with opposed spins, which are slight within the atomic spheres, ended near or below parallel spins and wasn't followed up. The values are for the lowest of the other states. DFT often gives a metal weak moments that the real one lacks, so this one's may not be real.", "No state is clearly lower than this one, of those found from seven collinear starts. The list's distances and energies, per magnetic atom, are from rougher runs with fewer k-points, on the structure relaxed from parallel spins. With the two compared states relaxed and with the full k-points, the best other state lies 50 meV per magnetic atom higher. Most of the moment lies outside the spheres of the atoms that count as magnetic, so these energies aren't couplings between those atoms' spins. One rougher run, whose opposed spins are slight within the atomic spheres, ended 0.2 meV per magnetic atom below parallel spins, and isn't counted among the other states. So parallel spins may lead by less or not at all. The atoms that count as magnetic here are 4/5 of the Ba.", "The minority spin has a gap of 1.29 eV, with the Fermi level within 0.05 eV of its upper edge.", "The ground state's bands, in r²SCAN+rVV10, touch or overlap only slightly, and that functional can close a real gap."]}}